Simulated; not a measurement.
{"formula": "FrRbTe5", "space_group": "Cm", "property": "effective masses", "method": {"name": "r²SCAN+rVV10 without spin–orbit coupling or phonons, as the bare bands' conductivity masses, averaged over each edge's carriers at 300 K", "program": "The DFT code and BoltzTraP2 26.3.1", "known_error": "In our tests against HSE06 with spin–orbit coupling, r²SCAN's mean masses were 8% off for the electrons of 12 semiconductors and 13% off for the holes of nine, which were mostly too light."}, "notes": ["A carrier's mass is the harmonic mean over directions.", "The distance to the next band is the least at one k-point, among the states within 0.1 eV of the edge.", "Spin–orbit coupling on its heavy atoms can change the masses markedly.", "Coordinates of k are in the reciprocal axes of the conventional cell.", "The remaining notes are on the crystal's structure and ground state.", "Nearly all the compounds of Fr from which the hull is built are copies of like elements' compounds, so a missing competing phase is likelier than usual.", "Without spin–orbit coupling, a narrow gap in r²SCAN+rVV10 of a compound of Sb, Te, Hg or Tl can be too wide as well as too narrow."], "values": {"electron_mass_mₑ": 0.26, "electron_masses_by_direction_mₑ": {"at 22° from [101]": 0.093, "at 20° from [10−1]": 3.0, "along b": 3.7}, "electron_density_of_states_mass_mₑ": 1.5, "effective_density_of_conduction_states_at_300_K_per_cm3": 4.6e+19, "conduction_bottom_at": "near k = (1, 0.33, −0.5)", "distance_to_the_next_conduction_band_eV": 0.51, "hole_mass_mₑ": 0.42, "hole_masses_by_direction_mₑ": {"along b": 0.24, "at 10° from the normal to the ab plane": 0.49, "at 10° from a": 0.98}, "hole_density_of_states_mass_mₑ": 0.46, "effective_density_of_valence_states_at_300_K_per_cm3": 7.9e+18, "valence_top_at": "Γ", "distance_to_the_next_valence_band_eV": 0.72}, "structure": {"cell": {"a": 12.064, "b": 9.336, "c": 5.774, "beta": 117.94}, "sites": [["Fr", "2a", 0, 0, 0], ["Rb", "2a", 0.36, 0, 0.718], ["Te", "2a", 0.6794, 0, 0.3612], ["Te", "4b", 0.0899, 0.2693, 0.6036], ["Te", "4b", 0.2745, 0.2637, 0.1271]], "relaxed_in": "r²SCAN+rVV10", "starting_structure": "a guess, made by putting other elements into another crystal's structure, with its cell estimated from like compounds, by learned potentials and a fit to DFT's volumes"}, "ground_state": {"method": "r²SCAN+rVV10", "program": "dft", "energy_above_hull_meV_per_atom": 8, "magnetic_order": "none"}, "run_times": {"this_property": ["r²SCAN+rVV10 single point with band energies, 6 runs (7 atoms, 105 k-points): from 20 s (bands at 56 k-points) to 1.8 min (bands at 264 k-points) on 16 vCPUs (Intel Xeon), summing to 6.8 min.", "BoltzTraP2, band interpolation and Boltzmann transport (7 atoms, 3 bands, 816 irreducible k-points): 29 s on 4 vCPUs (AMD EPYC).", "Together these used 1.9 vCPU-hours."]}}